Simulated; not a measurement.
{"property": "local vibrational modes of a defect", "host": "bixbyite Y₂O₃", "formula": "Y2O3", "defect": "Al on a site of Y paired with Zr on a site of Y", "symbol": "Al_Y–Zr_Y", "charge": "-1", "space_group_of_the_host": "Ia-3", "series": ["Local modes of Al on a site of Y paired with another defect, in bixbyite Y₂O₃", "Local modes of Al_Y–Zr_Y in bixbyite Y₂O₃, by charge", "Local modes of Al_Y–Zr_Y(-1) across hosts"], "method": "Every value is calculated by DFT, and not measured, in the plane-wave PAW program VASP 6.6.1, and is in the meta-GGA r²SCAN unless it's under another method's name. The cell has 80 sites, on the lattice of r²SCAN in our DFT code, with one mean-value k-point, a cutoff of 500 eV and the PAW files Al, O_GW_new, Y_sv and Zr_sv_GW. Its charge has a uniform background, and its forces no correction for that. Each run began with a rough one in PBEsol, from neutral atoms, whose mismatch in charge can set off a BRMIX warning there. The form and spin that it starts from were the lowest at this charge in HSE06, in a search of many sites, shapes and spins in our DFT code, on an earlier build, in which this charge is stable for some Fermi levels. That leaves out states whose carrier spreads into the host's bands. Such a search misses a lower form in about 4% of cases. r²SCAN relaxed that start, and moved the light atom (Al#1) by ±0.02 Å along three axes. The other force constants began as the perfect supercell's in r²SCAN, with guessed springs for new bonds. Those that a local mode needs were then calculated, by further moves along it, until at least 95% of it lay along calculated moves. That analysis is by our own code. To compare methods, the screened hybrid HSE06 and the GGAs PBEsol and RPBE were each set to relax the defect in that cell, and to move it there along the highest of those modes, up to three (only the highest of a degenerate set), allowing for a small change in their shape. As a check, r²SCAN did the same in a larger cell, of 160 sites. All keep that one lattice. Each method's own would change its values. There is no dispersion term, spin–orbit coupling, temperature or zero-point expansion of the lattice.", "lab_check": "For modes of heavier atoms, r²SCAN passed a check against 45 measured lines in semiconductors, with none in an oxide. It found no mode for one. Its harmonic values of the rest were 2.0% off on average and 9% at worst, and its changes between defects in one host were 8% off, with the right sign in 269 of the 270 that were over 3%. HSE06 was about 2% off, and PBEsol and RPBE 3 to 4% too low. Over both H and heavier atoms, 45 isotope shifts were 4.6% off. Most of the measured lines were read in abstracts, reviews and tables, and no mode in a gap of the host's bands was among them.", "known_error": "In 95 defects in oxides, nitrides and other crystals with wide gaps, a cell of about twice this size changed local modes by 0.5% on average and 2.6% at most, but for one that relaxed otherwise. A 2×2×2 k-mesh changed those of about 120 defects by 0.2% on average and 3% at most. Harder PAW files at 950 eV changed 115 defects' modes by 0.5% on average and 7% at most. Moving every atom changed three defects' by at most 0.2%. A mode near a band's edge can count as local in one cell and not in another, and one can be missed if it's weakly localised, above all in a gap, or if it lies mostly on a displaced neighbour. Under 1,000 cm⁻¹ HSE06's values, which come from its forces, are now and then rough. ", "definitions": "A local mode here lies outside the perfect crystal's phonon bands (over 1% above their top, or in a gap and 2.5% clear of them), and has at least 30% of its kinetic energy on the light atoms and their neighbours. The defect's other atoms may have modes of their own, which are given apart, and only where they were calculated and lie over 2% above the bands. The point group is that of the atoms within about 3 Å of the defect, to 0.05 Å. Modes that it makes degenerate are given as one, at their mean, since the cell's shape and its k-points can split them, and can lower the point group too. Wavenumbers are harmonic unless they're called anharmonic, and are for each element's commonest isotope. Whether a mode shows in infrared absorption or Raman scattering isn't calculated. A light atom's force constants and own wavenumbers are with every other atom held, along its three principal axes, and aren't lines of a spectrum. Its quartiles are those of the wavenumbers among which its kinetic energy along that axis is shared once all atoms move. Inside the host's bands these are rough, since they rest mostly on the perfect crystal's force constants, and are no sharp lines. A small v is a vacancy.", "notes": ["In the search r²SCAN preferred a somewhat different structure, so in r²SCAN this one may be metastable."], "structure_in_r²SCAN": {"shape": "One Zr lies on a 6-fold site of Y, with 6 O at 2.02 to 2.24 Å. One Al lies between the sites, with 3 O at 1.82 to 1.85 Å and 2 Y at 2.98 Å. A 6-fold site of Y is empty, 3.49 Å from the Zr and 1.20 Å from the Al. Those two atoms are 3.63 Å apart.", "point_group": "C1", "atoms_Å": {"Al#1": "0.000 0.000 0.000", "O#2": "-1.626 0.498 -0.638", "O#3": "0.559 0.839 1.551", "O#4": "0.315 -1.744 -0.543", "Y#5": "1.958 -0.806 -2.102", "Y#6": "-0.497 2.044 -2.117", "Zr#7": "1.637 -3.193 0.539"}, "largest_force_left_eV/Å": 0.008}, "electrons_in_r²SCAN": {"net_spin_μB": 0, "least_gap_within_one_spin_at_the_k_point_eV": 1.74, "energies_of_other_net_spins_above_it_unrelaxed_eV": {"2 μB": 1.77}}, "top_of_the_host's_phonon_bands_in_r²SCAN": "619 cm⁻¹, from the force constants of a perfect cell of 160 sites. Those lack the long-range field of the longest longitudinal optical waves, which may lie higher, or in a gap. Without that field a gap among the optical bands can also close, and a mode in it then isn't listed.", "local_modes": [{"r²SCAN_wavenumber_cm⁻¹": 659, "degeneracy": 1, "lies": "6% above the host's phonon bands", "motion": "It mainly stretches O#2–Al#1.", "shares_of_its_kinetic_energy": {"O#2": 0.47, "Al#1": 0.23, "O#3": 0.03}, "moves_for_a_longest_of_1": {"Al#1": "0.47 -0.10 0.24", "O#2": "-0.94 0.23 -0.26", "O#3": "-0.07 -0.01 -0.23", "O#4": "-0.04 0.02 -0.03"}, "changes_of_bonds_with_those_moves": {"Al#1–O#2": 1.52, "Al#1–O#3": -0.52, "Al#1–O#4": -0.12, "Al#1–Y#5": -0.17, "Al#1–Y#6": 0.33}, "direction_of_Al#1's_move": "20° from a ⟨110⟩ direction", "isotopes_in_r²SCAN": [{"change": "¹⁸O in place of ¹⁶O at O#2", "wavenumber_cm⁻¹": 643, "shift_cm⁻¹": -15.7}], "by_method_cm⁻¹": {"r²SCAN": 659, "HSE06": 650, "PBEsol": 623, "RPBE": 642, "r²SCAN in the larger cell": 649}, "methods'_range_as_%_of_their_mean": 5.6}], "modes_above_the_bands_on_the_defect's_other_atoms": [{"r²SCAN_wavenumber_cm⁻¹": 672, "atom_with_the_largest_share": "O (38%), 3.2 Å from the nearest light atom, with Zr at 2.02 Å, Y at 2.22 Å, Y at 2.31 Å and O at 2.70 Å"}], "light_atoms_in_r²SCAN": [{"atom": "Al#1", "neighbours_Å": {"O#2": 1.816, "O#3": 1.85, "O#4": 1.854, "Y#5": 2.984, "Y#6": 2.984}, "principal_axes": [{"axis": "0.70 0.21 0.68", "force_constant_eV/Å²": 19.3, "own_wavenumber_cm⁻¹": 441, "quartiles_cm⁻¹": [260, 360, 570]}, {"axis": "0.52 -0.80 -0.29", "force_constant_eV/Å²": 18.9, "own_wavenumber_cm⁻¹": 436, "quartiles_cm⁻¹": [290, 360, 560]}, {"axis": "-0.48 -0.56 0.68", "force_constant_eV/Å²": 11.8, "own_wavenumber_cm⁻¹": 345, "quartiles_cm⁻¹": [270, 300, 420]}]}], "bonds_by_method_Å": {"mean from Al#1 to O#2, O#3 and O#4": {"r²SCAN": 1.84, "HSE06": 1.847, "PBEsol": 1.861, "RPBE": 1.853, "r²SCAN in the larger cell": 1.846}}, "host_crystal": {"primitive_cell_Å": ["5.3045 5.3045 5.3045", "5.3045 -5.3045 -5.3045", "-5.3045 5.3045 -5.3045"], "supercell_matrices": {"80 sites": [[1, 0, 1], [0, 1, 1], [-1, -1, 0]]}}, "run_times": ["r²SCAN relaxation, force constants and local modes, in VASP, in the small cell (80 atoms): 2,043 s on 16 vCPUs (AMD EPYC).", "HSE06 relaxation and displacements, in VASP, in the small cell (80 atoms): 2,859 s on 32 vCPUs (AMD EPYC).", "PBEsol relaxation and displacements, in VASP, in the small cell (80 atoms): 422 s on 16 vCPUs (AMD EPYC).", "RPBE relaxation and displacements, in VASP, in the small cell (80 atoms): 399 s on 16 vCPUs (AMD EPYC).", "r²SCAN relaxation and displacements, in VASP, in the main cell (160 atoms): 2,200 s on 32 vCPUs (AMD EPYC).", "r²SCAN single point at another spin, in VASP, in the small cell (80 atoms): 231 s on 16 vCPUs (AMD EPYC)."]}